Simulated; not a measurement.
{"formula": "ZrSnPo", "space_group": "P4/nmm", "property": "orbital make-up of the electronic states", "method": {"name": "r²SCAN+rVV10, with Löwdin's projections of the states", "program": "our DFT code", "known_error": "In our tests on 61 crystals, our DFT code and VASP agreed within 0.05 eV on a centre and 1 point on a share nine times in ten, but another choice of orbitals often changes a share by 10 to 60% of itself, and typically moves a centre by 0.1 eV, or by 0.3 for an early metal's d and 0.7 for a metal's p."}, "notes": ["Our DFT code projects the states on free atoms' orbitals, made orthogonal by Löwdin's method, and our own script averages over energy, so counts and shares are approximate.", "A shell's centre is the mean energy of the middle 80% of its filled states, over all its element's atoms, and its marks are the means around their 10% and 90% points. Its count includes its share of the bonds, so a formally empty shell has one too.", "Energies are from the Fermi level, and states are counted down to −17 eV. A shell may have gaps between its marks, so its centre is a mean and needn't be a level. Weight in a distant band can pull a mark far out, and the centre too.", "Densities of states are of both spins, and are converged to about 5%, except beside narrow peaks and in dips. Those at the Fermi level are averaged over about 0.1 eV, so beside a steep edge they take in its tail.", "The rest of the states lies in shells that aren't named, such as most elements' outer s, or in no orbital, as between the atoms. Most metals' empty p shells aren't projected on, so their neighbours' counts and shares take in part of that weight.", "These states are calculated without spin–orbit coupling, which would split Po 6p and Sn 5p.", "The remaining notes are on the crystal's structure and ground state.", "Nearly all the compounds of Po from which the hull is built are copies of like elements' compounds, so a missing competing phase is likelier than usual."], "values": {"filled_shells": {"Zr 4d": {"electrons_per_atom": 3.1, "centre_eV": -2.56, "lower_mark_eV": -6.5, "upper_mark_eV": -0.9}, "Sn 5s": {"electrons_per_atom": 1.3, "centre_eV": -7.96, "lower_mark_eV": -10.6, "upper_mark_eV": -3.6}, "Sn 5p": {"electrons_per_atom": 2.8, "centre_eV": -3.47, "lower_mark_eV": -8.2, "upper_mark_eV": -1.2}, "Po 6p": {"electrons_per_atom": 4.3, "centre_eV": -3.66, "lower_mark_eV": -5.5, "upper_mark_eV": -1.6}}, "states_at_the_fermi_level_per_eV_per_atom": 0.18, "mean_states_per_eV_per_atom_in_ranges_from_the_fermi_level": {"−1.5 to 0 eV": 0.35, "−0.3 to 0 eV": 0.16, "0 to 0.3 eV": 0.39, "0 to 1.5 eV": 0.67}, "shares_at_the_fermi_level_percent": {"Zr 4d": 73, "Sn 5p": 12, "Po 6p": 7, "Sn 5s": 2, "the rest": 5}, "states_at_the_fermi_level_per_eV_per_atom_of_its_element": {"Zr 4d": 0.4, "Sn 5s": 0.011, "Sn 5p": 0.068, "Po 6p": 0.04}}, "structure": {"origin_choice": 2, "cell": {"a": 4.137, "c": 8.942}, "sites": [["Zr", "2c", 0.25, 0.25, 0.2548], ["Sn", "2a", 0.75, 0.25, 0], ["Po", "2c", 0.25, 0.25, 0.6208]], "relaxed_in": "r²SCAN+rVV10", "starting_structure": "a guess, made by putting other elements into another crystal's structure, with its cell estimated from like compounds, by learned potentials and a fit to DFT's volumes"}, "ground_state": {"method": "r²SCAN+rVV10", "program": "our DFT code", "energy_above_hull_meV_per_atom": 0, "magnetic_order": "none"}, "notes_on_the_results": {"notes": ["Within 1.5 eV of the Fermi level the density of states, per eV and atom and averaged over about 0.1 eV, is highest (1.21) at the upper end of that range. Within 1.5 eV of the Fermi level it is lowest (0.10) at −0.05 eV."]}, "run_times": {"this_property": ["Our DFT code, r²SCAN+rVV10 single point with density of states (6 atoms, 324 k-points, 2,048-point k-mesh for the density of states): 14 s on 16 vCPUs (Intel Xeon)."]}}